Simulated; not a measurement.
{"reaction": "IrCp + Si2H6 → Ir(SiH3)2Cp", "what": "Oxidative addition in the gas: the metal inserts into the Si–SiH3 bond of Si2H6.", "abbreviations": {"Cp": "cyclopentadienyl, C5H5"}, "about": "One reaction of two uncharged molecules in the gas. The first is a precursor for atomic layer or chemical vapour deposition, a fragment of one or the product of its earlier exchanges, and the other a co-reactant, etchant, by-product or radical that it may meet. Such reactions run where doses overlap, and are only analogues of those on a surface. The reaction was listed by rule, so the same pair may react faster in another way, and its molecules may never have been made. Each is taken as a monomer, though some, such as BH3 and many of Al's, dimerise. Formulas show which atoms are joined, and no multiple bonds.", "method": {"program": "PySCF 2.15.1, in Gaussian basis sets with density fitting. Elements beyond Kr have scalar-relativistic core potentials, and lighter ones no relativity.", "search": "The learned potential OrbMol-v2 searched each molecule's shapes, conformers and spins. It sought the path from random guesses with the bonds half made, and by drawing the free molecules together, and followed each saddle down on both sides. Isomers of one complex are taken to interconvert freely.", "structures": "The lowest few forms of each molecule and the lowest path's saddles were relaxed in ωB97X-D3(BJ), in def2-TZVP with def2-SVP on C and H. So were that path's intermediates, and the reactants' complex and the deepest one where the potential binds them by over 34 kJ/mol, in one whole spin. That functional also gave the harmonic vibrations (by finite differences), the dipoles, the Mayer bond orders and the Hirshfeld charges, whose free atoms are spherical, spin-restricted Hartree–Fock ones.", "energies": "Single points on those structures in def2-TZVPD, with no counterpoise correction. ωB97M-V is the main method, and each molecule has the spin that is lowest in it. Open shells are unrestricted, and so is a singlet saddle, pair's complex or molecule with a partly filled d shell, where ωB97X-D3(BJ) finds that lower. Those states were tested for stability only in that functional, from which the others start. The d⁰ molecules of Cr, Ru and Os were tested too, unless a doubt says otherwise, but are taken as open shells only where all four functionals prefer that by 8 kJ/mol or more, since exact exchange favours it. Other singlet molecules are restricted and untested. r²SCAN has no exact exchange, and usually puts barriers too low. Spin–orbit coupling is left out, but for the levels of free O, OH and halogen atoms, which are from separate first-order PBE0 runs in our DFT code.", "CCSD(T)": "On restricted Hartree–Fock orbitals with a frozen core, in def2-TZVPP, plus MP2's change on going to def2-QZVPP. It isn't extrapolated to a complete basis. Transition metals' outer s and p shells, and the d shells of Ga to Br and In to I, are correlated in these valence bases with no counterpoise correction, which overbinds their saddles and complexes (by up to 26 kJ/mol, or 39%, in a few tests in MP2).", "thermal_terms": "Ideal gases at 1 bar, of rigid rotors with unscaled harmonic vibrations, each in one conformer. The entropy of modes under about 100 cm⁻¹ is damped by Grimme's formula. All the methods share these terms."}, "known_errors": ["Against measurements on small molecules, ωB97M-V missed three of our five marks. Its reaction enthalpies are off by 7 kJ/mol on average (8%) in 27 cases with no transition metal, which passed, and by 20 (24%) in 14 with one, which missed. Its 16 rates of abstraction are off threefold on average, which passed. Its 12 other rates are off twentyfold, and their changes between like cases by 106%, which missed. The worst are its only two of transition metals: Ti(NMe2)4 with NH3 is ten million times too slow, for no known reason, and Fe(CO)4 with H2, which changes spin, 20,000 times too fast. Its 20 activation energies are off by 7 kJ/mol (42%), which missed. In that order CCSD(T), which lacks that Ti case, is off by 6%, 16%, elevenfold, eightfold and 21%. Four more cases have no calculated rate. Nearly all the rates are of silanes and germanes, and none is of Mo, W, Ru, Rh or Ir, nor of an exchange between centres, a silylation, an addition to an oxo or a transfer of O.", "In 47 random cases with a rate, most of them small, a separate search from other random starts gave one over ten times higher in 1 (2%), by 300,000 times, and over ten times lower in 2.", "DFT refines only the potential's lowest saddle for a stage, unless that fails. "], "molecules": {"IrCp": {"spin": "triplet", "other_spins_over_it_kJ_mol": {"singlet, as one determinant that mixes spins (⟨S²⟩ is 1.03 in ωB97M-V), so the pure spin's gap can be twice this": {"ωB97M-V": 25.5, "PW6B95-D3(BJ)": 26.3, "PBE0-D3(BJ)": 30.0, "r²SCAN-D4": 35.9}}, "charges_e": ["Ir +0.05"], "dipole_D": 0.71, "symmetry_number": 1}, "Si2H6": {"spin": "singlet", "reacting_bonds": ["Si–Si 2.33 Å, order 0.95"], "charges_e": ["Si +0.20"], "dipole_D": 0.0, "symmetry_number": 6}, "Ir(SiH3)2Cp": {"spin": "singlet", "reacting_bonds": ["Ir–Si 2.35 Å, order 0.95", "Ir–Si 2.34 Å, order 0.96"], "charges_e": ["Ir +0.07"], "dipole_D": 5.13, "symmetry_number": 1}}, "the_parted_bond_in_the_product": "Si–Si 3.09 Å, order 0.13", "reaction_enthalpy_at_298_K_kJ_mol": {"ωB97M-V": -346.9, "PW6B95-D3(BJ)": -344.7, "PBE0-D3(BJ)": -348.0, "r²SCAN-D4": -350.9, "CCSD(T)": -359.5, "range": "14.8 kJ/mol, 4% of their mean size", "signs": "agree"}, "of_which_zero_point_kJ_mol": 9.6, "reaction_entropy_at_298_K_J_mol_K": -181.7, "ωB97M-V_reaction_free_energy_at_1_bar_kJ_mol": {"100 °C": -278.5, "200 °C": -259.5, "300 °C": -240.6, "400 °C": -221.7}, "paths": [{"whole_spin": "singlet", "tries": 288, "path": "None was found, which doesn't show that the reaction is slow."}, {"whole_spin": "triplet", "tries": 288, "path": "None was found, which doesn't show that the reaction is slow."}], "doubts": ["An open 5d shell has strong spin–orbit coupling, which is left out, and can move these energies by tens of kJ/mol."], "run_times": ["search over shapes, conformers and spins, with the learned potential OrbMol-v2, 3 runs (8 to 19 atoms): 16 to 86 s each on 4 vCPUs (Intel Xeon).", "ωB97X-D3(BJ) relaxations and vibrations, and single points in four functionals, in PySCF, 2 runs (11 to 19 atoms): 1,081 to 3,194 s each on 8 vCPUs (AMD EPYC).", "ωB97X-D3(BJ) relaxations and vibrations, and single points in four functionals, in PySCF (8 atoms): 60 s on 4 vCPUs (AMD EPYC).", "search for a reaction's path, with the learned potential OrbMol-v2, 4 runs (19 atoms): 606 to 1,656 s each on 16 vCPUs (AMD EPYC).", "ωB97X-D3(BJ) relaxation of a complex, in PySCF (19 atoms): 2,078 s on 8 vCPUs (Intel Xeon).", "CCSD(T) in a triple-zeta basis, and MP2 in that and a quadruple-zeta one, in PySCF (11 atoms): 4,381 s on 16 vCPUs (AMD EPYC).", "CCSD(T) in a triple-zeta basis, and MP2 in that and a quadruple-zeta one, in PySCF (8 atoms): 59 s on 4 vCPUs (AMD EPYC).", "CCSD(T) in a triple-zeta basis, and MP2 in that and a quadruple-zeta one, in PySCF (19 atoms): 6,834 s on 32 vCPUs (AMD EPYC)."]}